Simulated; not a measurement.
{"formula": "Fr2AgScF6", "space_group": "Fm-3m", "property": "effective masses", "method": {"name": "r²SCAN without spin–orbit coupling or phonons, as the bare bands' conductivity masses, averaged over each edge's carriers at 300 K", "program": "The DFT code and BoltzTraP2 26.3.1"}, "notes": ["The distance to the next band is the least at one k-point, among the states within 0.1 eV of the edge.", "Spin–orbit coupling on its heavy atoms can change the masses markedly.", "Spin–orbit coupling splits a degenerate valence top, and in our tests on nine cubic crystals made the holes' density-of-states mass 1.8 times lighter.", "The remaining notes are on the crystal's structure and ground state.", "Nearly all the compounds of Fr from which the hull is built are copies of like elements' compounds, so a missing competing phase is likelier than usual.", "r²SCAN puts Cu's and Ag's filled d levels too high, so such a compound's gap is typically 1 to 2 eV too narrow, and can close."], "caution": "Some of these results are doubtful; see the notes after them.", "structure": {"cell": {"a": 9.065}, "sites": [["Fr", "8c", 0.25, 0.25, 0.25], ["Ag", "4a", 0, 0, 0], ["Sc", "4b", 0.5, 0.5, 0.5], ["F", "24e", 0.2761, 0, 0]], "relaxed_in": "r²SCAN", "starting_structure": "a guess, made by putting other elements into another crystal's structure, with its cell estimated from like compounds, by learned potentials and a fit to DFT's volumes"}, "values": {"electron_mass_mₑ": 0.54, "electron_density_of_states_mass_mₑ": 0.52, "effective_density_of_conduction_states_at_300_K_per_cm3": 9.5e+18, "conduction_bottom_at": "Γ", "distance_to_the_next_conduction_band_eV": 1.41, "hole_mass_mₑ": 4.7, "hole_density_of_states_mass_mₑ": 22, "effective_density_of_valence_states_at_300_K_per_cm3": 2.7e+21, "valence_top_at": "L", "distance_to_the_next_valence_band_eV": 0.0}, "ground_state": {"method": "r²SCAN", "program": "dft", "energy_above_hull_meV_per_atom": 0, "magnetic_order": "none"}, "notes_on_the_results": {"notes": ["Two bands meet at the valence top, to within 5 meV."], "on_the_method": {"known_error": "We have no test on bands as narrow as its holes', whose masses depend strongly on the functional, and whose real carriers often hop as small polarons, while in our tests the electrons' masses of 12 semiconductors were 8% off HSE06's."}}, "run_times": {"this_property": ["r²SCAN single point with band energies, 4 runs (10 atoms, 4×4×4 k-mesh): from 6 s (bands at 1 k-point) to 28 s (bands at 124 k-points) on 4 vCPUs (Intel Xeon), summing to 64 s.", "r²SCAN single point with band energies, 2 runs (10 atoms, 4×4×4 k-mesh, bands at 320 k-points): 16 to 33 s each on 16 vCPUs.", "BoltzTraP2, band interpolation and Boltzmann transport (10 atoms, 3 bands, 187 irreducible k-points): 4 s on 4 vCPUs (AMD EPYC).", "Together these used 18 vCPU-minutes."]}}